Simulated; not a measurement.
{"material": "P2₁/m PbTi₃O₇(001) on I4₁/a CaMoO₄(112)", "family": "junctions of semiconductors and insulators", "design": {"substrate": "CaMoO4", "film": "PbTi3O7", "fit": 1}, "method": "One abrupt interface between two stoichiometric slabs in vacuum, at 0 K, with the film strained to the substrate. Indices are on the axes of each space group's standard setting. Each crystal was relaxed beforehand in r²SCAN+rVV10 in VASP. The learned potential PET-MAD ranked its faces and endings, and with D3 chose the arrangement, and but for magnetic metals and some other magnets set the film's thinning and inner displacements and each slab's far face, which DFT holds as they are. r²SCAN+rVV10 in our DFT code (PAW, 480 eV, dipole correction) relaxed up to 6 Å on each side of the interface, and the same atoms of each slab alone, for up to three pairs of endings. The values are those of the pair with the highest work of separation less the cost of its two cuts, which is the potential's less what the bare slabs gain in DFT. Band edges are those of the unstrained bulk crystals in HSE06, plus any spin–orbit shift from r²SCAN in VASP, lined up by the atoms' potentials in each slab's middle, and followed to the interface along any field there.", "check_against_measurements": {"summary": "The valence offsets were compared with published measurements on 103 pairs, whatever face was measured, and the conduction offsets on 40, many of them derived from measured gaps. They were 0.91 and 0.93 eV off (root mean square). Half of the valence offsets were within 0.38 eV, but 19 missed by over 1 eV, and the worst by 3.9 eV. Sorted afterwards, those with a face that is said to be made neutral by a partly filled plane, or with a warning of a field, did no better than predicting no change, and those with a gap of over 6 eV were about 1.2 eV off. The work and the dipole are unchecked. About a fifth of the library was added after this comparison: most of its magnets, ordered alloys and semimetals, every crystal of over 24 atoms, and those with Pr, Nd or a noble gas.", "properties": {"valence offset": {"bar": "missed, with a mean error in a change of 0.92 eV, against a bar of 0.35 and 1.76 for predicting no change", "least_change_taken_as_resolved": "0.95 eV"}, "conduction offset": {"bar": "missed, with a mean error in a change of 0.70 eV, against a bar of 0.35 and 1.42 for predicting no change", "least_change_taken_as_resolved": "0.95 eV"}}}, "known_limit": "Our DFT code often warns that a k-mesh, which is shifted off Γ, lacks the crystal's symmetry. For 107 bulk crystals with that warning, the HSE06 gaps were within 0.1 eV of VASP's. Its effect on the slabs is untested.", "warnings": ["Nothing tests how far the two crystals would react in time, or whether this interface could be grown. Other faces, endings or oxygen contents can give very different values."], "caution": "Some of these results are doubtful; see the notes after them.", "substrate": {"formula": "CaMoO4", "space_group": "I4_1/a", "lattice_lengths_A": [5.209, 5.209, 11.305], "face": "(112)", "cells_in_the_ending": 1, "outer_planes_before_relaxing": "O, O₂ at 1.0 Å, Ca₂Mo₂O at 1.7 Å, O at 2.0 Å", "on_the_relaxed_bare_face": "each element's outermost atom lies at a depth of 0.0 Å for O, 1.7 Å for Mo and 1.8 Å for Ca", "hse06_gap_eV": 4.82, "r2scan_rvv10_gap_without_spin_orbit_coupling_eV": 3.75, "spin_orbit_coupling_included": true, "bare_ionisation_energy_eV": 8.45, "bare_electron_affinity_eV": 3.63}, "film": {"formula": "PbTi3O7", "space_group": "P2_1/m", "lattice_lengths_A": [6.585, 3.808, 10.722], "face": "(001)", "cells_in_the_ending": 1, "outer_planes_before_relaxing": "PbO, TiO at 0.9 Å, O at 1.3 Å, O₂ at 2.5 Å", "on_the_relaxed_bare_face": "each element's outermost atom lies at a depth of 0.0 Å for O, 0.2 Å for Pb and 1.3 Å for Ti", "note": "The lattice lengths are the unstrained crystal's, and the bare levels the strained film's.", "hse06_gap_eV": 3.29, "r2scan_rvv10_gap_without_spin_orbit_coupling_eV": 2.32, "spin_orbit_coupling_included": true, "bare_ionisation_energy_eV": 6.32, "bare_electron_affinity_eV": 3.03}, "fit": "2 cells of PbTi₃O₇(001) on 1 of CaMoO₄(112), with [100] along [11-1], in 49.7 Å² and 160 atoms; the film is strained by +2.5% and −3.3% in the plane and +1.1% along its normal", "values": {"valence_offset_eV": 1.9, "conduction_offset_eV": 0.36, "work_of_separation_J_per_m2": 0.88, "shortest_distance_across_A": 2.07, "interface_dipole_eV": -0.24, "alignment": "staggered (type II), with the lower conduction edge in CaMoO₄ and the higher valence edge in PbTi₃O₇"}, "standard_errors": {}, "definitions": {"valence_offset_eV": "The film's valence edge less the substrate's.", "conduction_offset_eV": "The film's conduction edge less the substrate's.", "work_of_separation_J_per_m2": "The energy to part the interface into two relaxed slabs, with the film still strained.", "shortest_distance_across_A": "The shortest distance between an atom of the substrate and one of the film.", "interface_dipole_eV": "How far joining raises the film's levels against the substrate's, from where a common vacuum level puts them."}, "search": ["the learned potential PET-MAD, with D3's dispersion, relaxed 64 placings of 2 pairs of endings, and has a work of separation of 0.93 J/m² for this one", "CaMoO₄ ends, before relaxing and in one cell of its face, in O, O₂ at 1.0 Å, Ca₂Mo₂O at 1.7 Å, O at 2.0 Å", "PbTi₃O₇ ends, before relaxing and in one cell of its face, in PbO, TiO at 0.9 Å, O at 1.3 Å, O₂ at 2.5 Å"], "other_endings": ["in the same DFT with PbTi₃O₇ ending in O, TiO at 0.8 Å, O at 1.0 Å, Ti at 1.6 Å, which ranks 0.04 J/m² behind: valence offset +2.08 eV, conduction offset +0.55 eV, dipole +0.72 eV and work of separation 0.83 J/m², with a bare ionisation energy of 7.09 eV for PbTi₃O₇ and Ti–O nearest across (its joined cell's furthest atom, of O, moved 1.11 Å)"], "bonding": "shortest distance across 2.07 Å (Ti–O, the film's atom first); contacts within 1.17 times their covalent radii and 0.7 Å of both atoms' shortest: Ti–O 2.0 per nm² at 2.07 Å, O–Ca 2.0 per nm² at 2.20 Å, Pb–Ca 2.0 per nm² at 3.57 Å", "structure": {"cell_A": [[6.747, 0.0, 0.0], [0.0, 7.367, 0.0], [0.0, 0.0, 53.76]], "symbols": "O O O O Ca Ca Mo Mo O O O O O O O O Ca Ca Mo Mo O O O O O O O O Ca Ca Mo Mo O O O O O O O O Ca Ca Mo Mo O O O O O O O O Ca Ca Mo Mo O O O O O O O O Ca Ca Mo Mo O O O O O Ti O O Ti O O Ti O O Ti O O Pb Ti O O O O Ti Pb O O Ti O O Ti O O Ti O O Ti O O Pb Ti O O O O Ti Pb O O Ti O O Ti O O Ti O O Ti O O Pb Ti O O O O Ti Pb O O Ti O O Ti O O Ti O O Ti O O Pb Ti O O O O Ti Pb O", "substrate_atoms": 72, "positions_from_the_learned_potential_A": [[0.28, 5.67, 6.74], [3.98, 5.95, 7.61], [1.81, 0.42, 7.83], [4.41, 1.51, 8.02], [6.72, 1.69, 8.59], [3.58, 3.76, 8.55], [0.09, 5.46, 8.4], [3.43, 0.05, 8.4], [5.88, 3.93, 8.58], [1.69, 5.05, 9.11], [6.15, 6.93, 9.2], [2.09, 2.25, 9.78], [3.43, 7.1, 10.17], [6.05, 2.2, 10.75], [3.88, 4.05, 10.85], [6.46, 5.12, 11.28], [2.08, 5.55, 11.5], [5.43, 7.33, 11.51], [2.09, 1.85, 11.52], [5.47, 3.67, 11.55], [1.09, 0.39, 11.74], [3.68, 1.53, 12.23], [1.45, 3.29, 12.33], [4.1, 5.85, 12.88], [5.43, 3.36, 13.29], [1.35, 5.91, 13.82], [5.85, 0.33, 13.94], [1.7, 1.46, 14.37], [4.09, 1.84, 14.63], [0.71, 3.68, 14.63], [4.09, 5.53, 14.63], [0.71, -0.0, 14.63], [3.1, 4.07, 14.88], [5.69, 5.2, 15.32], [3.45, 6.98, 15.43], [6.11, 2.17, 15.96], [0.7, 7.04, 16.38], [3.36, 2.23, 16.91], [1.12, 4.01, 17.02], [3.71, 5.14, 17.46], [6.1, 5.53, 17.71], [2.72, -0.0, 17.71], [6.1, 1.84, 17.71], [2.72, 3.68, 17.71], [5.11, 0.38, 17.97], [0.96, 1.51, 18.41], [5.47, 3.3, 18.52], [1.38, 5.85, 19.05], [2.71, 3.36, 19.46], [5.38, 5.91, 20.02], [3.14, 0.31, 20.12], [5.73, 1.45, 20.6], [1.36, 1.85, 20.79], [4.74, 3.67, 20.79], [1.36, 5.52, 20.79], [4.74, 7.36, 20.82], [0.37, 4.07, 21.07], [2.96, 5.16, 21.49], [0.78, 6.96, 21.64], [3.37, 2.19, 22.1], [4.72, 7.0, 22.57], [0.64, 2.25, 23.15], [5.18, 4.17, 23.32], [0.99, 5.14, 23.76], [3.29, 5.49, 23.75], [0.04, 0.05, 23.93], [3.39, 1.82, 23.85], [0.0, 3.68, 24.0], [2.46, 0.33, 24.25], [5.01, 1.6, 24.43], [2.75, 3.24, 24.69], [6.67, 3.42, 25.74], [3.15, 6.9, 47.02], [1.51, 6.9, 46.31], [6.25, 6.89, 46.59], [1.37, 1.37, 45.93], [4.67, 6.9, 45.81], [4.34, 1.37, 45.2], [2.27, 6.9, 44.53], [2.06, 1.37, 44.05], [5.26, 6.9, 43.79], [0.48, 1.37, 43.32], [5.24, 1.37, 43.26], [3.27, 1.38, 42.6], [5.48, 1.37, 41.44], [0.49, 6.9, 41.15], [3.57, 1.38, 40.67], [3.84, 6.89, 40.33], [1.79, 1.34, 40.14], [6.41, 6.92, 38.94], [4.36, 1.37, 38.76], [4.63, 6.88, 38.42], [0.96, 1.37, 37.94], [2.72, 6.89, 37.65], [4.98, 6.89, 36.48], [2.95, 6.92, 35.85], [0.99, 6.92, 35.62], [3.02, 1.38, 35.38], [6.1, 6.87, 34.93], [5.82, 1.36, 34.41], [3.94, 6.91, 33.95], [3.66, 1.39, 33.42], [6.74, 6.88, 32.97], [2.03, 1.34, 32.74], [0.06, 1.35, 32.5], [4.8, 1.38, 31.9], [0.3, 1.24, 30.72], [2.17, 6.88, 30.47], [5.17, 1.37, 29.94], [5.26, 6.89, 29.57], [3.37, 1.47, 29.47], [1.43, 6.9, 28.3], [5.92, 1.35, 28.03], [6.44, 6.88, 27.75], [2.74, 1.45, 27.27], [6.4, 6.8, 26.03], [3.15, 3.21, 47.02], [1.51, 3.22, 46.31], [6.25, 3.21, 46.59], [1.37, 5.06, 45.93], [4.67, 3.21, 45.81], [4.34, 5.06, 45.2], [2.27, 3.21, 44.53], [2.06, 5.06, 44.05], [5.26, 3.21, 43.79], [0.48, 5.05, 43.32], [5.24, 5.06, 43.26], [3.27, 5.06, 42.6], [5.48, 5.05, 41.44], [0.49, 3.22, 41.15], [3.57, 5.07, 40.67], [3.84, 3.21, 40.33], [1.79, 5.03, 40.14], [6.41, 3.23, 38.94], [4.36, 5.05, 38.76], [4.63, 3.2, 38.42], [0.96, 5.05, 37.94], [2.72, 3.21, 37.65], [4.98, 3.21, 36.48], [2.95, 3.23, 35.85], [0.99, 3.24, 35.62], [3.02, 5.07, 35.38], [6.1, 3.19, 34.93], [5.82, 5.04, 34.41], [3.94, 3.22, 33.95], [3.66, 5.08, 33.42], [6.74, 3.2, 32.97], [2.03, 5.02, 32.74], [0.06, 5.03, 32.5], [4.78, 5.04, 31.89], [0.3, 5.16, 30.73], [1.94, 3.21, 30.31], [5.15, 5.05, 29.93], [5.55, 3.2, 29.64], [3.37, 4.94, 29.4], [1.4, 3.18, 28.02], [5.98, 5.06, 28.1], [5.96, 3.21, 27.63], [2.61, 4.9, 27.22], [4.27, 3.26, 27.1]], "relaxed_positions_A": [[0.28, 5.67, 6.74], [3.98, 5.95, 7.61], [1.81, 0.42, 7.83], [4.41, 1.51, 8.02], [6.72, 1.69, 8.59], [3.58, 3.76, 8.55], [0.09, 5.46, 8.4], [3.43, 0.05, 8.4], [5.88, 3.93, 8.58], [1.69, 5.05, 9.11], [6.15, 6.93, 9.2], [2.09, 2.25, 9.78], [3.43, 7.1, 10.17], [6.05, 2.2, 10.75], [3.88, 4.05, 10.85], [6.46, 5.12, 11.28], [2.08, 5.55, 11.5], [5.43, 7.33, 11.51], [2.09, 1.85, 11.52], [5.47, 3.67, 11.55], [1.09, 0.39, 11.74], [3.68, 1.53, 12.23], [1.45, 3.29, 12.33], [4.1, 5.85, 12.88], [5.43, 3.36, 13.29], [1.35, 5.91, 13.82], [5.85, 0.33, 13.94], [1.7, 1.46, 14.37], [4.09, 1.84, 14.63], [0.71, 3.68, 14.63], [4.09, 5.53, 14.63], [0.71, 0.0, 14.63], [3.1, 4.07, 14.88], [5.69, 5.2, 15.32], [3.45, 6.98, 15.43], [6.11, 2.17, 15.96], [0.7, 7.04, 16.38], [3.36, 2.23, 16.91], [1.12, 4.01, 17.02], [3.71, 5.14, 17.46], [6.1, 5.53, 17.71], [2.72, 0.0, 17.71], [6.1, 1.84, 17.71], [2.72, 3.68, 17.71], [5.11, 0.38, 17.97], [0.96, 1.51, 18.41], [5.47, 3.3, 18.52], [1.38, 5.85, 19.05], [2.71, 3.36, 19.46], [5.38, 5.91, 20.01], [3.14, 0.31, 20.11], [5.74, 1.44, 20.57], [1.37, 1.84, 20.81], [4.75, 3.68, 20.81], [1.36, 5.51, 20.79], [4.74, 7.36, 20.81], [0.37, 4.07, 21.06], [2.97, 5.16, 21.49], [0.76, 6.96, 21.62], [3.39, 2.18, 22.08], [4.72, 7.0, 22.56], [0.64, 2.25, 23.13], [5.19, 4.17, 23.31], [1.0, 5.14, 23.72], [3.3, 5.48, 23.77], [0.06, 0.05, 23.93], [3.4, 1.82, 23.84], [0.01, 3.68, 23.98], [2.47, 0.32, 24.22], [5.03, 1.6, 24.41], [2.75, 3.24, 24.66], [6.68, 3.43, 25.72], [3.14, 6.9, 47.03], [1.5, 6.9, 46.31], [6.24, 6.9, 46.59], [1.36, 1.38, 45.93], [4.66, 6.9, 45.82], [4.33, 1.38, 45.2], [2.26, 6.9, 44.53], [2.05, 1.38, 44.05], [5.25, 6.9, 43.79], [0.46, 1.37, 43.32], [5.23, 1.38, 43.26], [3.26, 1.38, 42.61], [5.47, 1.37, 41.45], [0.48, 6.91, 41.15], [3.56, 1.39, 40.67], [3.83, 6.9, 40.33], [1.78, 1.35, 40.15], [6.4, 6.92, 38.95], [4.35, 1.37, 38.76], [4.62, 6.89, 38.42], [0.95, 1.37, 37.95], [2.7, 6.89, 37.65], [4.97, 6.9, 36.48], [2.94, 6.92, 35.86], [0.98, 6.93, 35.62], [3.01, 1.39, 35.39], [6.09, 6.88, 34.94], [5.81, 1.36, 34.41], [3.93, 6.91, 33.96], [3.65, 1.4, 33.43], [6.73, 6.88, 32.98], [2.02, 1.34, 32.74], [0.05, 1.35, 32.51], [4.79, 1.39, 31.89], [0.3, 1.23, 30.72], [2.16, 6.88, 30.48], [5.17, 1.36, 29.96], [5.24, 6.89, 29.56], [3.37, 1.48, 29.47], [1.42, 6.9, 28.29], [5.91, 1.35, 28.03], [6.43, 6.88, 27.74], [2.75, 1.45, 27.28], [6.4, 6.79, 26.01], [3.14, 3.22, 47.03], [1.5, 3.22, 46.31], [6.24, 3.21, 46.59], [1.36, 5.06, 45.93], [4.66, 3.22, 45.82], [4.33, 5.06, 45.2], [2.26, 3.22, 44.53], [2.05, 5.06, 44.05], [5.25, 3.22, 43.79], [0.46, 5.06, 43.32], [5.23, 5.06, 43.26], [3.26, 5.06, 42.61], [5.47, 5.06, 41.45], [0.48, 3.22, 41.15], [3.56, 5.07, 40.67], [3.83, 3.21, 40.33], [1.78, 5.03, 40.15], [6.4, 3.24, 38.95], [4.35, 5.06, 38.76], [4.62, 3.2, 38.42], [0.95, 5.05, 37.95], [2.7, 3.21, 37.65], [4.97, 3.21, 36.48], [2.94, 3.24, 35.86], [0.98, 3.24, 35.62], [3.01, 5.07, 35.39], [6.09, 3.19, 34.94], [5.81, 5.04, 34.41], [3.93, 3.23, 33.96], [3.65, 5.08, 33.43], [6.73, 3.2, 32.98], [2.02, 5.03, 32.74], [0.05, 5.04, 32.51], [4.78, 5.04, 31.89], [0.29, 5.18, 30.73], [1.93, 3.21, 30.32], [5.15, 5.06, 29.94], [5.56, 3.2, 29.62], [3.36, 4.94, 29.4], [1.39, 3.18, 28.0], [5.97, 5.06, 28.1], [5.96, 3.21, 27.64], [2.63, 4.9, 27.23], [4.28, 3.25, 27.09]], "largest_force_eV_per_A": 0.076}, "notes_on_the_results": {"warnings": ["The joined cell has rearranged, moving an atom of O in PbTi₃O₇ by 2.3 Å, and another search could end elsewhere."]}, "run_times": ["structure search with the learned potential PET-MAD and D3 (160 atoms): 492 s on 16 vCPUs (AMD EPYC).", "r²SCAN+rVV10 potentials and edges of a bulk crystal in our DFT code, 2 runs (12 to 22 atoms): 6 to 18 s each on 16 vCPUs (AMD EPYC).", "HSE06 band edges of a bulk crystal in our DFT code (12 atoms): 10 s on 16 vCPUs (AMD EPYC).", "HSE06 band edges of a bulk crystal in our DFT code (22 atoms): 10 s on 60 vCPUs (AMD EPYC).", "r²SCAN+rVV10 relaxation of a slab in our DFT code, 5 runs (72 to 160 atoms): 67 to 816 s each on 16 vCPUs (Intel Xeon).", "r²SCAN+rVV10 single point of a slab in our DFT code, 5 runs (72 to 160 atoms): 65 to 262 s each on 16 vCPUs (AMD EPYC, Intel Xeon)."]}